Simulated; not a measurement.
{"material": "P4₂/mnm V₈N(100) on P-3m1 SrMg₂N₂(10-11)", "family": "metals on semiconductors and insulators", "design": {"substrate": "SrMg2N2", "film": "V8N", "fit": 1}, "method": "One abrupt interface between two stoichiometric slabs in vacuum, at 0 K, with the film strained to the substrate. Indices are on the axes of each space group's standard setting. Each crystal was relaxed beforehand in r²SCAN+rVV10 in VASP. The learned potential PET-MAD ranked its faces and endings, and with D3 chose the arrangement, and but for magnetic metals and some other magnets set the film's thinning and inner displacements and each slab's far face, which DFT holds as they are. r²SCAN+rVV10 in our DFT code (PAW, 480 eV, dipole correction) relaxed up to 6 Å on each side of the interface, and the same atoms of each slab alone, for up to three pairs of endings. The values are those of the pair with the highest work of separation less the cost of its two cuts, which is the potential's less what the bare slabs gain in DFT. That pair's bare film is then compared, by its shape, with a table, made once beforehand, of the substrates that this library's calculations relaxed for the same cut of its face. Here the most like of them lies clearly above the lowest in a cell that tiles this one, of those with no more paired anions. So the film is also started from that lowest slab, strained to fit, and relaxed and run in the same way as the search's. It ends 0.13 J/m² lower, so the work of separation, the film's bare levels and the dipole are that film's. Band edges are those of the unstrained bulk crystals in HSE06, plus any spin–orbit shift, lined up by the atoms' potentials in each slab's middle, and followed to the interface along any field there. The spin–orbit shifts of SrMg₂N₂ are from r²SCAN in VASP.", "check_against_measurements": {"summary": "The barriers were compared with published measurements on 249 pairs, whatever face was measured and with a pair's two barriers related by its measured gap, and were 0.45 eV off for electrons and 0.53 for holes (root mean square), with the largest misses on wide gaps. Their differences between two substrates under one metal beat predicting none, though for electrons only narrowly without the gaps of over 5 eV, but those between two metals on one substrate didn't: they were 0.44 eV off against 0.38, though 70% of those measured at 0.2 eV or more had the right sign. The works were compared with those of 62 pairs, mostly from liquid drops on ceramics or glass and then raised by 28% (the median by which the solid metals' calculated surface energies exceed their liquids' measured surface tensions), and were 0.76 J/m² too high on average, most of all on nitrides, SiC and diamond, and their differences were worse than predicting none (1.04 against 0.54 J/m²). The dipole is unchecked. Where two metals' barriers were calculated to differ by 0.65 eV or more, the measured difference was typically a third of that, so a ranking of metals is the calculation's, and may not hold in real contacts. The 25 electron barriers that were calculated at 0.6 eV or less, with 1.5 eV or more for holes, were 0.5 eV too low on average. About a fifth of the library was added after this comparison: most of its magnets, ordered alloys and semimetals, every crystal of over 24 atoms, and those with Pr, Nd or a noble gas. Eleven electron barriers with those metals, seven of them Cr's, were then 0.77 eV off, or 0.43 without Cr on BN, which was 2.2 eV too low. Three more were stopped unfinished.", "properties": {"electron barrier": {"bar": "missed, with an error in a change of substrate of 0.63 eV, against a bar of 0.40 and 1.31 for predicting no change", "least_change_taken_as_resolved": "0.65 eV"}, "hole barrier": {"bar": "missed, with an error in a change of substrate of 0.80 eV, against a bar of 0.40 and 1.71 for predicting no change", "least_change_taken_as_resolved": "0.8 eV"}}, "failed": {"a barrier's change between two metals on one substrate": "an error of 0.44 eV, against a bar of 0.40 and 0.38 for predicting no change", "work of separation": "an error in a change of 1.04 J/m², against a bar of 0.45 and 0.54 for predicting no change"}}, "known_limit": "Against measurements of liquid metals on crystals with a gap, this method's works of separation did worse than predicting no change. They are those of ideal, clean faces, and can be many times the measured ones, above all on diamond, SiC and nitrides.", "warnings": ["Nothing tests how far the two crystals would react in time, or whether this interface could be grown. Other faces, endings or oxygen contents can give very different values."], "caution": "Some of these results are doubtful; see the notes after them.", "substrate": {"formula": "SrMg2N2", "space_group": "P-3m1", "lattice_lengths_A": [3.603, 3.603, 6.334], "face": "(10-11)", "cells_in_the_ending": 1, "outer_planes_before_relaxing": "Mg, SrN₂ at 0.8 Å, Mg at 1.7 Å, Mg at 2.8 Å", "on_the_relaxed_bare_face": "each element's outermost atom lies at a depth of 0.0 Å for Mg, 0.5 Å for Sr and 0.5 Å for N", "hse06_gap_eV": 2.95, "r2scan_rvv10_gap_without_spin_orbit_coupling_eV": 2.42, "spin_orbit_coupling_included": true, "bare_ionisation_energy_eV": 3.59, "bare_electron_affinity_eV": 0.64}, "film": {"formula": "V8N", "space_group": "P4_2/mnm", "lattice_lengths_A": [8.673, 8.673, 2.954], "face": "(100)", "cells_in_the_ending": 1, "outer_planes_before_relaxing": "V₂, V₂ at 2.0 Å, V₂ at 2.2 Å (the cut goes through a plane of V₄, and leaves it partly filled, with V₂)", "on_the_relaxed_bare_face": "each element's outermost atom lies at a depth of 0.0 Å for V and 2.9 Å for N", "note": "The lattice lengths are the unstrained crystal's, and the bare levels the strained film's.", "bare_work_function_eV": 3.72}, "fit": "3 cells of V₈N(100) on 3 of SrMg₂N₂(10-11), with [001] along [1-10-1], in 76.3 Å² and 186 atoms; the film is strained by +3.5% and −4.0% in the plane and +0.6% along its normal", "values": {"electron_barrier_eV": 0.11, "hole_barrier_eV": 2.83, "work_of_separation_J_per_m2": 2.29, "shortest_distance_across_A": 1.82, "interface_dipole_eV": 2.97}, "standard_errors": {"electron_barrier_eV": 0.07, "hole_barrier_eV": 0.07, "interface_dipole_eV": 0.07}, "definitions": {"electron_barrier_eV": "The substrate's conduction edge less the Fermi level.", "hole_barrier_eV": "The Fermi level less the substrate's valence edge.", "work_of_separation_J_per_m2": "The energy to part the interface into two relaxed slabs, with the film still strained.", "shortest_distance_across_A": "The shortest distance between an atom of the substrate and one of the film.", "interface_dipole_eV": "How far joining raises the film's levels against the substrate's, from where a common vacuum level puts them.", "standard_errors": "Rough allowances for tied endings, a field in a slab, charge in r²SCAN's bands or a semimetal's gap on the k-mesh. They aren't statistical, and leave out the method's own error."}, "search": ["the learned potential PET-MAD, with D3's dispersion, relaxed 48 placings of 3 pairs of endings, and has a work of separation of 2.89 J/m² for this one, against its own bare slabs", "SrMg₂N₂ ends, before relaxing and in one cell of its face, in Mg, SrN₂ at 0.8 Å, Mg at 1.7 Å, Mg at 2.8 Å", "V₈N ends, before relaxing and in one cell of its face, in V₂, V₂ at 2.0 Å, V₂ at 2.2 Å (the cut goes through a plane of V₄, and leaves it partly filled, with V₂)"], "other_endings": ["with V₈N ending in V₂, V₂ at 0.4 Å, N at 1.4 Å, V₃ at 2.4 Å, the search's own cells rank 0.42 J/m² behind in the same DFT, and that pair was taken no further", "with V₈N ending in V₂, N at 1.0 Å, V₃ at 2.0 Å, V at 2.4 Å (the cut goes through a plane of V₃, and leaves it partly filled, with V₂), the search's own cells rank 0.49 J/m² behind in the same DFT, and that pair was taken no further"], "bonding": "shortest distance across 1.82 Å (V–N, the film's atom first); contacts within 1.17 times their covalent radii and 0.7 Å of both atoms' shortest: V–N 9.2 per nm² at 1.82–2.56 Å, V–Mg 14.4 per nm² at 2.66–3.16 Å", "structure": {"cell_A": [[-5.404, -7.061, 0.0], [5.404, -7.061, 0.0], [0.0, 0.0, 44.8]], "symbols": "Mg N Sr N Mg Mg N Sr N Mg Mg N Sr N Mg Mg N Sr N Mg Mg N Sr N Mg Mg N Sr N Mg Mg N Sr N Mg Mg N Sr N Mg Mg N Sr N Mg Mg N Sr N Mg Mg N Sr N Mg Mg N Sr N Mg Mg N Sr N Mg Mg N Sr N Mg Mg N Sr N Mg Mg N Sr N Mg Mg N Sr N Mg Mg N Sr N Mg Mg N Sr N Mg Mg N Sr N Mg Mg N Sr N Mg V V N V V V V V V V V N V V V V V V V V N V V V V V V V V N V V V V V V V V N V V V V V V V V N V V V V V V V V N V V V V V V V V N V V V V V V V V N V V V V V V", "substrate_atoms": 105, "positions_from_the_learned_potential_A": [[-1.8, -4.28, 6.54], [-0.0, -3.34, 7.04], [3.61, -8.21, 7.0], [-1.8, -6.25, 7.45], [-0.0, -5.32, 8.13], [-0.0, -2.84, 9.12], [3.6, -8.95, 9.81], [-1.8, -6.93, 10.0], [-0.0, -4.83, 10.18], [-1.8, -3.88, 10.82], [3.6, -8.53, 11.95], [0.0, -0.51, 12.64], [0.0, -5.51, 12.79], [-1.8, -3.46, 12.93], [0.0, -2.5, 13.62], [-0.0, -0.09, 14.75], [0.0, -6.19, 15.44], [-1.8, -4.14, 15.59], [-0.0, -2.08, 15.73], [3.6, -8.18, 16.42], [-0.0, -5.78, 17.55], [-1.8, -4.81, 18.24], [0.0, -2.76, 18.38], [3.6, -7.76, 18.53], [-1.8, -6.8, 19.22], [-1.75, -4.39, 20.32], [-0.02, -3.44, 21.14], [3.58, -8.4, 21.31], [-1.79, -6.39, 21.31], [0.03, -5.51, 21.94], [0.34, -3.07, 23.23], [3.76, -9.01, 24.0], [-1.85, -7.01, 24.05], [-0.32, -4.98, 23.88], [-2.13, -3.84, 23.22], [1.8, -4.28, 6.54], [-1.8, -10.4, 7.04], [-3.6, -8.21, 7.0], [1.8, -6.25, 7.45], [3.6, -5.32, 8.13], [-1.8, -9.9, 9.12], [-3.6, -8.95, 9.81], [1.8, -6.93, 10.0], [3.6, -4.83, 10.18], [1.8, -3.88, 10.82], [-3.6, -8.53, 11.95], [-1.8, -7.57, 12.64], [3.6, -5.51, 12.79], [1.8, -3.46, 12.93], [-1.8, -9.56, 13.62], [-1.8, -7.15, 14.75], [3.6, -6.19, 15.44], [1.8, -4.14, 15.59], [-1.8, -9.14, 15.73], [-3.6, -8.18, 16.42], [3.6, -5.78, 17.55], [1.8, -4.81, 18.24], [-1.8, -9.82, 18.38], [-3.6, -7.76, 18.53], [1.8, -6.8, 19.22], [1.83, -4.42, 20.35], [-1.82, -10.48, 21.06], [-3.6, -8.49, 21.1], [1.83, -6.38, 21.36], [3.62, -5.43, 22.04], [-1.95, -10.04, 23.2], [-3.57, -8.87, 23.79], [1.66, -7.19, 24.3], [-1.21, -11.85, 23.91], [3.18, -4.74, 25.63], [-0.0, -11.35, 6.54], [1.8, -10.4, 7.04], [0.0, -8.21, 7.0], [-0.0, -13.31, 7.45], [-3.61, -5.32, 8.13], [1.8, -9.9, 9.12], [-0.0, -8.95, 9.81], [-0.0, -13.99, 10.0], [-3.6, -4.83, 10.18], [-0.0, -10.94, 10.82], [-0.0, -8.53, 11.95], [1.8, -7.57, 12.64], [-3.6, -5.51, 12.79], [-0.0, -10.52, 12.93], [1.8, -9.56, 13.62], [1.8, -7.15, 14.75], [-3.6, -6.19, 15.44], [0.0, -11.2, 15.59], [1.8, -9.14, 15.73], [0.0, -8.18, 16.42], [-3.6, -5.78, 17.55], [0.0, -11.87, 18.24], [1.8, -9.82, 18.38], [-0.0, -7.76, 18.53], [0.0, -13.86, 19.22], [-0.08, -11.46, 20.32], [1.83, -10.66, 21.34], [0.04, -8.44, 21.23], [-0.03, -13.49, 21.31], [-3.62, -5.63, 21.67], [0.53, -10.76, 23.3], [-0.15, -8.85, 23.67], [0.02, -14.0, 24.11], [-3.52, -4.77, 24.44], [-0.55, -9.34, 25.61], [1.12, -7.18, 38.26], [0.27, -4.75, 38.23], [-1.64, -5.2, 37.71], [-1.39, -3.56, 36.59], [1.17, -10.58, 36.6], [2.08, -5.94, 36.37], [-0.5, -5.98, 36.2], [2.25, -9.57, 34.62], [-2.41, -4.75, 34.36], [0.26, -4.67, 34.22], [1.26, -7.07, 34.19], [2.95, -6.47, 33.24], [1.03, -10.57, 32.25], [-1.58, -3.52, 32.24], [-0.72, -5.82, 32.14], [1.84, -5.72, 31.87], [-2.65, -4.55, 30.28], [2.0, -9.36, 29.98], [1.13, -7.06, 29.89], [0.13, -4.69, 29.9], [-1.51, -5.33, 28.91], [-1.48, -3.54, 27.98], [1.2, -10.58, 27.89], [2.0, -5.99, 27.84], [-0.51, -6.16, 27.48], [2.23, -9.86, 25.66], [-2.27, -4.81, 25.97], [-0.68, -9.54, 38.26], [-1.53, -7.1, 38.23], [-3.44, -7.56, 37.71], [-3.19, -5.91, 36.59], [-0.64, -12.93, 36.6], [0.28, -8.29, 36.37], [-2.3, -8.33, 36.2], [0.45, -11.92, 34.62], [-4.21, -7.1, 34.36], [-1.54, -7.03, 34.22], [-0.54, -9.42, 34.19], [1.15, -8.82, 33.24], [-0.77, -12.92, 32.25], [-3.38, -5.88, 32.24], [-2.52, -8.18, 32.14], [0.03, -8.07, 31.87], [-4.48, -6.9, 30.26], [0.19, -11.71, 30.02], [-0.68, -9.41, 29.91], [-1.68, -7.06, 29.89], [-3.37, -7.67, 28.87], [-3.29, -5.86, 28.04], [-0.72, -13.0, 27.92], [0.39, -8.31, 27.88], [-2.26, -8.34, 27.49], [0.62, -11.91, 26.07], [1.66, -2.27, 25.61], [2.92, -4.83, 38.26], [-3.34, -9.45, 38.23], [0.16, -2.85, 37.71], [0.42, -1.2, 36.59], [2.97, -8.22, 36.6], [-1.52, -10.64, 36.37], [1.31, -3.62, 36.2], [4.05, -7.21, 34.62], [-0.6, -2.4, 34.36], [-3.34, -9.38, 34.22], [3.06, -4.71, 34.19], [-0.65, -11.18, 33.24], [2.83, -8.21, 32.25], [0.22, -1.17, 32.24], [1.08, -3.47, 32.14], [-1.77, -10.43, 31.87], [-0.88, -2.18, 30.26], [3.78, -6.99, 29.95], [2.92, -4.7, 29.91], [-3.49, -9.39, 29.89], [0.24, -2.92, 28.9], [0.36, -1.18, 27.86], [3.0, -8.2, 27.75], [-1.5, -10.62, 27.93], [1.37, -3.72, 27.6], [-0.94, -2.32, 25.73], [0.15, -4.55, 25.58]], "relaxed_positions_A": [[-1.8, -4.28, 6.54], [-0.0, -3.34, 7.04], [3.61, -8.21, 7.0], [-1.8, -6.25, 7.45], [-0.0, -5.32, 8.13], [-0.0, -2.84, 9.12], [3.6, -8.95, 9.81], [-1.8, -6.93, 10.0], [-0.0, -4.83, 10.18], [-1.8, -3.88, 10.82], [3.6, -8.53, 11.95], [0.0, -0.51, 12.64], [0.0, -5.51, 12.79], [-1.8, -3.46, 12.93], [0.0, -2.5, 13.62], [0.0, -0.09, 14.75], [0.0, -6.19, 15.44], [-1.8, -4.14, 15.59], [0.0, -2.08, 15.73], [3.6, -8.18, 16.42], [0.0, -5.78, 17.55], [-1.8, -4.81, 18.24], [0.0, -2.76, 18.38], [3.6, -7.76, 18.53], [-1.8, -6.8, 19.22], [-1.77, -4.38, 20.34], [0.01, -3.43, 21.09], [3.58, -8.41, 21.36], [-1.79, -6.38, 21.28], [0.04, -5.51, 21.92], [0.34, -3.05, 23.23], [3.8, -8.98, 23.97], [-1.82, -7.01, 24.14], [-0.22, -4.99, 23.86], [-2.08, -3.84, 23.36], [1.8, -4.28, 6.54], [-1.8, -10.4, 7.04], [-3.6, -8.21, 7.0], [1.8, -6.25, 7.45], [3.6, -5.32, 8.13], [-1.8, -9.9, 9.12], [-3.6, -8.95, 9.81], [1.8, -6.93, 10.0], [3.6, -4.83, 10.18], [1.8, -3.88, 10.82], [-3.6, -8.53, 11.95], [-1.8, -7.57, 12.64], [3.6, -5.51, 12.79], [1.8, -3.46, 12.93], [-1.8, -9.56, 13.62], [-1.8, -7.15, 14.75], [3.6, -6.19, 15.44], [1.8, -4.14, 15.59], [-1.8, -9.14, 15.73], [-3.6, -8.18, 16.42], [3.6, -5.78, 17.55], [1.8, -4.81, 18.24], [-1.8, -9.82, 18.38], [-3.6, -7.76, 18.53], [1.8, -6.8, 19.22], [1.83, -4.4, 20.35], [-1.82, -10.47, 21.03], [-3.59, -8.45, 21.14], [1.84, -6.38, 21.32], [3.62, -5.44, 22.03], [-1.95, -10.03, 23.21], [-3.56, -8.86, 23.81], [1.69, -7.18, 24.33], [-1.26, -11.86, 23.91], [3.17, -4.71, 25.66], [-0.0, -11.35, 6.54], [1.8, -10.4, 7.04], [0.0, -8.21, 7.0], [-0.0, -13.31, 7.45], [-3.61, -5.32, 8.13], [1.8, -9.9, 9.12], [-0.0, -8.95, 9.81], [-0.0, -13.99, 10.0], [-3.6, -4.83, 10.18], [-0.0, -10.94, 10.82], [0.0, -8.53, 11.95], [1.8, -7.57, 12.64], [-3.6, -5.51, 12.79], [0.0, -10.52, 12.93], [1.8, -9.56, 13.62], [1.8, -7.15, 14.75], [-3.6, -6.19, 15.44], [0.0, -11.2, 15.59], [1.8, -9.14, 15.73], [0.0, -8.18, 16.42], [-3.6, -5.78, 17.55], [0.0, -11.87, 18.24], [1.8, -9.82, 18.38], [0.0, -7.76, 18.53], [0.0, -13.86, 19.22], [-0.05, -11.46, 20.33], [1.81, -10.64, 21.26], [0.05, -8.44, 21.25], [-0.01, -13.48, 21.29], [-3.61, -5.6, 21.75], [0.52, -10.76, 23.34], [-0.15, -8.86, 23.68], [0.04, -13.97, 24.23], [-3.51, -4.77, 24.46], [-0.56, -9.3, 25.65], [1.09, -7.19, 38.34], [0.24, -4.75, 38.3], [-1.67, -5.21, 37.78], [-1.42, -3.56, 36.67], [1.14, -10.58, 36.68], [2.05, -5.94, 36.45], [-0.53, -5.98, 36.28], [2.22, -9.57, 34.7], [-2.44, -4.75, 34.43], [0.23, -4.68, 34.29], [1.23, -7.07, 34.27], [2.92, -6.47, 33.31], [1.0, -10.57, 32.33], [-1.61, -3.53, 32.32], [-0.75, -5.83, 32.21], [1.81, -5.72, 31.94], [-2.67, -4.55, 30.35], [1.96, -9.35, 30.06], [1.11, -7.07, 29.97], [0.12, -4.7, 29.93], [-1.55, -5.33, 28.97], [-1.53, -3.52, 28.08], [1.16, -10.55, 27.99], [2.01, -6.01, 27.9], [-0.54, -6.17, 27.55], [2.17, -9.89, 25.72], [-2.31, -4.8, 26.07], [-0.71, -9.54, 38.34], [-1.56, -7.1, 38.3], [-3.47, -7.56, 37.78], [-3.22, -5.91, 36.67], [-0.67, -12.93, 36.68], [0.25, -8.29, 36.45], [-2.33, -8.33, 36.28], [0.42, -11.92, 34.7], [-4.24, -7.11, 34.43], [-1.57, -7.03, 34.29], [-0.57, -9.42, 34.27], [1.12, -8.82, 33.31], [-0.8, -12.92, 32.33], [-3.41, -5.88, 32.32], [-2.55, -8.18, 32.21], [0.0, -8.08, 31.94], [-4.5, -6.91, 30.31], [0.15, -11.7, 30.09], [-0.71, -9.42, 29.98], [-1.69, -7.06, 29.93], [-3.4, -7.68, 28.92], [-3.35, -5.86, 28.12], [-0.75, -12.96, 27.96], [0.34, -8.28, 27.94], [-2.32, -8.34, 27.52], [0.62, -11.84, 26.13], [1.62, -2.27, 25.63], [2.89, -4.83, 38.34], [-3.37, -9.46, 38.3], [0.13, -2.85, 37.78], [0.39, -1.21, 36.67], [2.94, -8.23, 36.68], [-1.55, -10.65, 36.45], [1.28, -3.63, 36.28], [4.02, -7.21, 34.7], [-0.63, -2.4, 34.43], [-3.37, -9.38, 34.29], [3.03, -4.72, 34.27], [-0.68, -11.18, 33.31], [2.8, -8.22, 32.33], [0.19, -1.17, 32.32], [1.06, -3.47, 32.21], [-1.8, -10.43, 31.94], [-0.9, -2.18, 30.32], [3.76, -6.98, 30.03], [2.9, -4.72, 29.98], [-3.51, -9.39, 29.95], [0.21, -2.93, 28.96], [0.3, -1.21, 27.96], [2.97, -8.18, 27.82], [-1.49, -10.65, 27.98], [1.32, -3.74, 27.64], [-1.0, -2.33, 25.74], [0.11, -4.52, 25.59]], "largest_force_eV_per_A": 0.062}, "notes_on_the_results": {"warnings": ["The slab of SrMg₂N₂ carries a field, by which its levels are put 0.47 eV lower at the interface than in its middle. The values are less sure for that.", "The joined cell has rearranged, moving an atom of Mg in SrMg₂N₂ by 2.1 Å and an atom of V in V₈N by 2.3 Å, and another search could end elsewhere.", "The crystals have begun to react or mix, and the values include that. These atoms have lost at least half of their shortest bonds to their own crystal, and are bonded to the other: 2 Mg of SrMg₂N₂ (from N to V) and 1 N of SrMg₂N₂ (from Mg to V).", "Alone, the slab of V₈N has rearranged, moving an atom of V by 2.5 Å. Its bare levels are that slab's, and the work is measured against it.", "The joined cell is the search's own, and wasn't started again from the lower bare film, so it may not be the lowest. A lower one would have a higher work, and could have another line-up and dipole.", "The comparison with measurements had each search's own bare slabs and joined cell, so it doesn't test a work that is found this way."]}, "run_times": ["structure search with the learned potential PET-MAD and D3 (186 atoms): 515 s on 16 vCPUs (AMD EPYC).", "r²SCAN+rVV10 potentials and edges of a bulk crystal in our DFT code (5 atoms): 6 s on 16 vCPUs (AMD EPYC).", "HSE06 band edges of a bulk crystal in our DFT code (5 atoms): 9 s on 16 vCPUs (Intel Xeon).", "r²SCAN+rVV10 relaxation of a slab in our DFT code (186 atoms): 3,956 s on 16 vCPUs (Intel Xeon).", "r²SCAN+rVV10 single point of a slab in our DFT code (186 atoms): 3,470 s on 16 vCPUs (Intel Xeon).", "r²SCAN+rVV10 relaxation of a slab in our DFT code, 5 runs (81 to 186 atoms): 87 to 804 s each on 16 vCPUs (Intel Xeon).", "r²SCAN+rVV10 single point of a slab in our DFT code, 6 runs (81 to 186 atoms): 162 to 754 s each on 16 vCPUs (Intel Xeon).", "r²SCAN+rVV10 relaxation of a slab in our DFT code (186 atoms): 1,530 s on 16 vCPUs (Intel Xeon).", "r²SCAN+rVV10 relaxation of the film that starts from the table's slab in our DFT code (81 atoms): 74 s on 16 vCPUs (Intel Xeon).", "r²SCAN+rVV10 single point of the film that starts from the table's slab in our DFT code (81 atoms): 186 s on 16 vCPUs (Intel Xeon).", "HSE06 band edges of SrMg₂N₂, at listed points and over the zone, in our DFT code (5 atoms): 11 s on 16 vCPUs (AMD EPYC)."]}